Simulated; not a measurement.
{"film": "amorphous Ga₂O₃", "defect": "one added F", "series": "Added F atoms in amorphous Ga₂O₃, from site to site", "method": "Plane-wave PAW DFT in our DFT code, at the one k-point (¼, ¼, ¼) and at the film's own fixed lattice. r²SCAN found the structures, with the middle of a smooth cutoff at 330 eV in the searches and then at 540 eV. HSE06, DD-PBE0 and HISS are single points at those structures, at 510 eV. DD-PBE0 has 1/ε∞ = 0.307 of exact exchange, by the film's calculated ε∞, and HISS is a double range-separated hybrid. An even number of electrons was relaxed without spin, and then tested for a lower magnetic state in r²SCAN, but not in the hybrids. \"HSE06, relaxed\" is no single point, but has each structure converged again in HSE06. At each charge DFT relaxed starting structures about the site. Where a first round of those gave a form of the wanted sort, with an even number of electrons, a learned potential proposed more. The lowest form of that sort was taken, which needn't be the lowest in the cell. Where hops were searched, it then settled, step by step, into any lower minimum that it reaches with its charge kept, either over less than 0.2 eV or, if that minimum is no hop away, by a way no higher than its lowest hop. The film wasn't annealed about it. Only the ion F⁻ was searched, between the film's atoms or in the place of an O that it pushes out. The first starts lay within about 3.5 Å of the chosen O, and were followed wherever they relaxed to. A hop moves the defect by over 1.5 Å, or changes which anions are bonded to each other. It keeps its charge all the way, and in r²SCAN has a barrier back of at least 0.15 eV. Ways on which the charge leaves for a band weren't aimed at, and don't count. A move of under 2.5 Å counts only if the ion both loses a metal and gains one. Changing places with an O was hardly searched. A hop may only cross the void that it's in, and leaving that can take several times as much, so the lowest doesn't show how mobile it is. A hop's barrier is r²SCAN's highest saddle over the start, with no zero-point energy or correction for images. Where it has several, those within 0.1 eV of that one were tested too, and some lower ones, as where its prefactor is large. Its rate adds the waiting time over any of them that lengthens the wait by a quarter or more in some method. An untested one may still be the slowest. A rate is along that one way, and counts no time in any minimum but the start. A hop's end may fall further. A single hop may be undone, so these aren't the activation energies of diffusion. Climbing-image nudged elastic bands (NEBs) ran towards the likeliest neighbouring minima. A saddle was sought at each hump, and any that converged was relaxed down both sides, until saddles, or NEBs with no hump, joined the two ends, or a few rounds had run. The lowest hops found are given, with each sort of end in turn. Rates are from harmonic transition-state theory with quantum modes and no thermal expansion, times Skodje and Truhlar's tunnelling factor for a parabolic barrier. A prefactor is one saddle's rate divided by exp(−barrier/kT), so it includes the zero-point energy, which the barrier leaves out. Every method's rate has r²SCAN's prefactor, in which any other mode within 15 cm⁻¹ of zero counts as 15. The modes are the whole cell's, at the lower cutoff. Structures and charges are r²SCAN's. A way that was still unjoined after a few rounds of NEBs was dropped, unless those put it under every joined hop, in which case more were run. In, Ga and Zn count as bonded to O, F or N within 2.65, 2.35 and 2.5 Å, and to Cl within 0.35 more. Two anions are bonded within 2.1 Å, or 2.3 with Cl. A metal's count of O leaves out an added O₂. Its bond to O is broken or made if it passes that length by 0.15 Å on both sides.", "film's_making": "The film is modelled by 8 cubic, periodic and stoichiometric cells of 180 atoms, with no surface and no hydrogen of their own. A learned potential cooled each from a melt, at 10 K/ps from 1,900 to 700 K, at no pressure. r²SCAN relaxed the cells to zero pressure, though a cube keeps a shear stress of about 1 GPa, and aged them: it put a vacancy (neutral, and +2) or a proton at each O, or a hydride beside each metal atom, relaxed, undid that and relaxed again, and kept any form that was over 0.04 eV lower with no O–O or metal–metal bond. A wider search can still find lower ones. A sputtered or ALD film isn't made so, and its structure may differ.", "known_errors": "At 14 sites of seven such defects in two compositions, r²SCAN's search was repeated with about twice the starts and paths. Two, of F and Cl in an O's place, found lower starts and hadn't ended. Of the others' 14 lowest barriers, eight stayed within 0.05 eV, and six fell, by 3 to 23%, so a lower hop is often missed. Converged again in cells four times as large, in r²SCAN at the lower cutoff, 13 barriers moved by 0.06 eV (root mean square; 4% of their mean), and one of them by about 20%. Another, which moves 26 atoms, didn't converge there. At the same structures, 94 r²SCAN barriers, none of them O₂'s, differed in VASP by 0.05 eV (root mean square; 4% of their mean), and the oxide ion's by 9%. Against the RPA at the same structures, 131 barriers of F, Cl, N₂ and the oxide ion differed by 8% in r²SCAN, 4% in HSE06, 5% in DD-PBE0 and 14% in HISS (root mean squares, over their mean of 1.3 eV). These defects' prefactors weren't tested, and nor was the harmonic approximation.", "lab_check": "We know of no measured barrier or rate that is surely this defect's, so these values are unchecked.", "cell": {"atoms": "Ga72 O108", "side_Å": 12.8, "film's_density_g/cm³": 5.26}, "site": "cell 7, site 166, an O that was chosen at random, apart from its cell's others", "charges": [{"charge": "−1", "start": {"it_is": "a fluoride ion", "its_anions": [{"atom": "F", "its_metals_(and_how_many_O_each_has)": "Ga at 1.94 Å (4 O), Ga at 2.13 Å (4 O)", "Bader_charge_e": -0.81}]}, "search": "21 relaxations at neighbouring places, 39 NEBs and 25 saddles, some of which may be the same", "hops": [{"hop": "F moves to another place", "its_move_Å": 2.68, "its_metals": {"kept": "none", "lost": "Ga2", "gained": "Ga2"}, "saddles_on_the_way": 2, "film's_change": {"furthest_move": "F by 2.68 Å", "move_over_0.5_Å": "1 F and 4 O", "bonds_broken": "2 Ga–O", "bonds_made": "2 Ga–O"}, "saddle": {"its_unstable_mode_moves_most": "F", "its_anions": [{"atom": "F", "its_metals_(and_how_many_O_each_has)": "Ga at 1.88 Å (4 O)", "Bader_charge_e": -0.81}], "atoms_within_3.5_Å_of_the_moving_F_xyz": "F 0.00 0.00 0.00; Ga -1.56 0.75 -0.73; O -1.99 -1.18 -0.84; O -0.49 2.34 -0.68; O 1.67 -1.56 -1.12; O 1.71 -0.02 1.93; Ga 2.28 -1.11 0.63; Ga -1.34 -2.25 0.56; Ga 0.39 2.68 0.88; O -0.31 1.73 2.31; Ga 1.39 -0.34 -2.65; O -1.64 -1.29 2.25; Ga 0.36 0.08 3.19; O -3.09 1.17 0.27; O -0.30 -1.14 -3.11; O 2.20 2.33 0.93; O 0.08 -3.05 1.45", "imaginary_wavenumber_cm⁻¹": 89}, "end": {"it_is": "a fluoride ion", "its_anions": [{"atom": "F", "its_metals_(and_how_many_O_each_has)": "Ga at 1.94 Å (4 O), Ga at 2.00 Å (4 O)", "Bader_charge_e": -0.8}]}, "end_over_the_start_eV": {"r²SCAN": 1.81, "HSE06": 1.84, "DD-PBE0": 1.88, "HISS": 1.95, "HSE06, relaxed": 1.84}, "barrier_eV": {"r²SCAN": 2.07, "HSE06": 2.12, "DD-PBE0": 2.19, "HISS": 2.31, "HSE06, relaxed": 2.13}, "barrier's_range_across_methods": {"eV": 0.23, "percent_of_their_mean": 11}, "zero-point_change_eV": -0.04, "rates": {"100 °C": {"prefactor_THz": 1.7, "log10_of_the_rate_per_second": {"r²SCAN": -15.8, "HSE06": -16.4, "DD-PBE0": -17.3, "HISS": -19.0, "HSE06, relaxed": -16.5}, "range_in_decades": 3.2}, "250 °C": {"prefactor_THz": 1.3, "log10_of_the_rate_per_second": {"r²SCAN": -7.9, "HSE06": -8.3, "DD-PBE0": -9.0, "HISS": -10.1, "HSE06, relaxed": -8.4}, "range_in_decades": 2.3}, "400 °C": {"prefactor_THz": 1.2, "log10_of_the_rate_per_second": {"r²SCAN": -3.5, "HSE06": -3.8, "DD-PBE0": -4.3, "HISS": -5.2, "HSE06, relaxed": -3.8}, "range_in_decades": 1.8}}}, {"hop": "F moves to another place", "its_move_Å": 2.81, "its_metals": {"kept": "none", "lost": "Ga2", "gained": "Ga3"}, "saddles_on_the_way": 1, "film's_change": {"furthest_move": "F by 2.81 Å", "move_over_0.5_Å": "1 F, 5 O and 1 Ga", "bonds_broken": "3 Ga–O", "bonds_made": "2 Ga–O"}, "saddle": {"its_unstable_mode_moves_most": "O", "its_anions": [{"atom": "F", "its_metals_(and_how_many_O_each_has)": "Ga at 1.88 Å (3 O), Ga at 1.97 Å (4 O)", "Bader_charge_e": -0.79}], "moving_O's_metals": "Ga at 1.84 Å (5 O), Ga at 1.87 Å (5 O), Ga at 2.27 Å (5 O)", "atoms_within_3.5_Å_of_the_moving_O_xyz": "O 0.00 0.00 0.00; Ga -1.75 -0.45 -0.35; Ga 1.23 0.92 -1.06; Ga 0.59 -1.86 -1.17; F -0.94 2.08 0.70; Ga 0.06 1.25 2.06; O 2.46 0.11 0.39; O -1.17 -1.61 -1.72; O -1.54 -1.83 1.35; O 0.51 -0.39 2.68; O 1.66 -0.64 -2.13; O 1.24 -2.53 0.43; O 0.20 1.78 -2.33; Ga 1.97 -1.38 1.79; O -2.62 1.14 -1.13; O 2.43 2.38 -0.67; O 1.36 2.59 1.88", "imaginary_wavenumber_cm⁻¹": 111}, "end": {"it_is": "a fluoride ion", "its_anions": [{"atom": "F", "its_metals_(and_how_many_O_each_has)": "Ga at 1.91 Å (3 O), Ga at 2.08 Å (4 O), Ga at 2.19 Å (4 O)", "Bader_charge_e": -0.8}]}, "end_over_the_start_eV": {"r²SCAN": 1.83, "HSE06": 1.86, "DD-PBE0": 1.89, "HISS": 1.96, "HSE06, relaxed": 1.86}, "barrier_eV": {"r²SCAN": 2.16, "HSE06": 2.26, "DD-PBE0": 2.31, "HISS": 2.42, "HSE06, relaxed": 2.25}, "barrier's_range_across_methods": {"eV": 0.26, "percent_of_their_mean": 12}, "zero-point_change_eV": -0.05, "rates": {"100 °C": {"prefactor_THz": 92.0, "log10_of_the_rate_per_second": {"r²SCAN": -15.2, "HSE06": -16.5, "DD-PBE0": -17.3, "HISS": -18.8, "HSE06, relaxed": -16.5}, "range_in_decades": 3.6}, "250 °C": {"prefactor_THz": 80.0, "log10_of_the_rate_per_second": {"r²SCAN": -6.9, "HSE06": -7.9, "DD-PBE0": -8.4, "HISS": -9.4, "HSE06, relaxed": -7.8}, "range_in_decades": 2.6}, "400 °C": {"prefactor_THz": 75.0, "log10_of_the_rate_per_second": {"r²SCAN": -2.3, "HSE06": -3.0, "DD-PBE0": -3.4, "HISS": -4.3, "HSE06, relaxed": -3.0}, "range_in_decades": 2.0}}}], "barriers_of_the_other_hops_that_were_found,_in_r²SCAN_at_the_lower_cutoff_eV": [2.2, 2.22, 2.43, 2.48]}], "note_on_the_runs": "A run of rough relaxations has up to four, with the time of all and the steps of the longest.", "run_times": ["rough r²SCAN relaxations of a search, in our DFT code, 6 runs (181 atoms): 118 to 1,586 s each on 4 vCPUs (AMD EPYC, Intel Xeon).", "rough r²SCAN bands, with their saddles and descents, in our DFT code, 39 runs (181 atoms): 446 to 3,839 s each on 4 vCPUs (AMD EPYC, Intel Xeon).", "r²SCAN saddle search and single point, in our DFT code, 2 runs (181 atoms): 379 to 1,010 s each on 8 vCPUs (Intel Xeon).", "single points in HSE06, DD-PBE0, HISS, with the search for lower states, in our DFT code, 4 runs (181 atoms): 41 to 48 s each on one H100.", "HSE06 saddle search and single point, in our DFT code (181 atoms): 773 s on 16 vCPUs (AMD EPYC).", "r²SCAN relaxation and single point, in our DFT code, 2 runs (181 atoms): 299 to 833 s each on 8 vCPUs (Intel Xeon).", "HSE06 relaxation and single point, in our DFT code (181 atoms): 609 s on 16 vCPUs (AMD EPYC).", "the whole cell's rough r²SCAN force constants, by finite differences, in our DFT code, 3 runs (181 atoms): 14,452 to 25,608 s each on 4 vCPUs (AMD EPYC, Intel Xeon).", "HSE06 saddle search and single point, in our DFT code (181 atoms): 29 s on one H100.", "HSE06 relaxation and single point, in our DFT code (181 atoms): 21 s on one H100."]}